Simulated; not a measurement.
{"formula": "La2MnN3", "space_group": "Immm", "property": "magnetic ground state among collinear orders", "method": {"name": "r²SCAN", "program": "dft", "known_error": "On insulators without a U in our tests, it told rightly whether a magnet has a net moment or is an antiferromagnet in 124 of 135, missed measured ordered moments by 0.4 μB on average, and gave an order to 9 of 22 that really have none. Its competing phases and elements may have used one too. Put on one zero, their energies agreed within 0.13 meV per atom in nine of ten, but about one magnetic run in fifty ended in another state."}, "notes": ["The moments are spins alone, and a site's is that within a sphere whose radius is about 0.4 of its atom's shortest bond."], "caution": "Some of these results are doubtful; see the notes after them.", "structure": {"cell": {"a": 3.624, "b": 3.911, "c": 12.909}, "sites": [["La", "4i", 0, 0, 0.3507], ["Mn", "2a", 0, 0, 0], ["N", "2d", 0.5, 0, 0.5], ["N", "4i", 0, 0, 0.1571]], "relaxed_in": "r²SCAN", "starting_structure": "a guess, made by putting other elements into another crystal's structure, and relaxing or resizing it with learned potentials"}, "values": {"magnetic_order": "antiferromagnetic", "kind_of_order_is_decided_in_this_method": true, "net_moment_μB_per_formula_unit": 0.0, "site_moments_μB": {"Mn": [2.94, -2.94]}, "list_of_orders": [{"order": "the ground state's order (spins opposed in all of the Mn–Mn pairs at 3.67 Å, all at 3.86 Å and half at 6.95 Å)", "energy_meV_per_magnetic_atom": -136}, {"order": "spins opposed in none of the Mn–Mn pairs at 3.67 Å, all at 3.86 Å and half at 6.95 Å", "energy_meV_per_magnetic_atom": -109}, {"order": "spins opposed in half of the Mn–Mn pairs at 3.67 Å, all at 3.86 Å and half at 6.95 Å", "energy_meV_per_magnetic_atom": -107}, {"order": "spins opposed in none of the Mn–Mn pairs at 3.67 Å, none at 3.86 Å and all at 6.95 Å", "energy_meV_per_magnetic_atom": -4.3}, {"order": "parallel spins", "energy_meV_per_magnetic_atom": 0}]}, "ground_state": {"method": "r²SCAN", "program": "dft", "energy_above_hull_meV_per_atom": 0}, "notes_on_the_results": {"notes": ["By their coarse meshes of k-points, the list's energies can be several meV off.", "Learned potentials relaxed some other structures of this formula and put them higher, and DFT didn't calculate them, so one may still be lower.", "Spins are opposed in all of the Mn–Mn pairs at 3.62 Å and in all at 3.91 Å. The spins form alternating (110) layers, 2.7 Å apart. The pairs that N bridges at over 140° are Mn–N–Mn at 3.91 Å (180°), all opposed.", "This is the lowest state found from 11 collinear starts. The list's distances and energies, per Mn, are from rougher runs with fewer k-points, on the structure relaxed from parallel spins. With the two compared states relaxed and with the full k-points, this state lies 160 meV per Mn below parallel spins. The list leaves out further states, from +7.6 up.", "Calculated moments can open a gap as narrow as this crystal's in one that is really a metal, as r²SCAN's do in TaSe₂, though a real gap may also be wider."]}}